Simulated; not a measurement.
{"series": "Wet etching by HF₂⁻, with no further water molecules: Si–NH₂, with NH₂ or OH on the centre", "what_changes": "the number of OH groups on the centre", "about": "These values are gathered from the members' own records, and the series may have further members that aren't given here. A pair of members is compared in the methods that have both. The methods disagree on it if two put it in opposite orders, each by more than any stated margin, and it's otherwise too close to tell if one is within that margin. Signs are counted likewise. A percentage is null where the mean size is within the margin. Agreement between methods doesn't show that they're right.", "quantities": [{"quantity": "the free-energy barrier at 25 °C, in kJ/mol, as the largest rise from the separate reactants, their complex or an intermediate", "methods_and_checks": ["Each cluster is a free molecule, whose name gives the bond that breaks after a dash, or as atoms 1 and 2 of its SMILES, and one step's rate isn't a film's etch rate. The functionals' values are def2-TZVPD single points by PySCF 2.15.1, in SMD water unless another continuum is named, on B3LYP-D4's structures, which a learned potential proposed, and with B3LYP-D4's vibrations. Any CCSD(T) is Psi4 1.11's DLPNO, with MP2's correction to the basis limit and ωB97M-V's solvation. The separate reactants are the cluster alone, and the etchant with its waters, each at 1 mol/L but for water, which is pure. Every method's barrier is along the path whose top is the lowest found by ωB97M-V, though it may start from a minimum beside that path, and every method's highest free energy is on that same path, which needn't be the lowest by the other methods. These calculations missed their check against measurements. ωB97M-V's barriers are 13 kJ/mol (17%) off on average for molecules in water, and order 49 of 53 clearly different pairs rightly, but its differences are about as far off as the measured ones are large. Against films' etch rates it's 27 kJ/mol (30%) off for Si, Ge and their compounds, and 44 (54%) too low for metals' oxides. It orders only 24 of 35 clear pairs of films rightly, and wrongly makes nitride faster than silica in dilute HF, and Ge slower than Si in H₂O₂.", "The continuum alone hydrates a small ion too weakly, so with few waters the separate reactants lie too high, by tens of kJ/mol where there are none, and the levels above them are too low. The barrier can still be much higher, with so little water to carry a proton or hydrate the group that leaves."], "members": [{"member": "Si(NH₂)₃–NH₂", "note": "Associative.", "ωB97M-V": 67.2, "PBE0-D3(BJ)": 72.7, "r²SCAN-D4": 66.6, "LC-ωPBE-D3(BJ)": 70.3, "CCSD(T)": 72.9, "ωB97M-V in C-PCM": 72.8}, {"member": "Si(OH)₃–NH₂", "note": "Associative.", "ωB97M-V": 48.3, "PBE0-D3(BJ)": 60.2, "r²SCAN-D4": 57.3, "LC-ωPBE-D3(BJ)": 58.3, "CCSD(T)": 44.2, "ωB97M-V in C-PCM": 52.5}], "agreement": {"margin": 4.0, "all methods": {"on_each_member's_sign": {"agree": 2, "disagree": 0}, "on_each_pair's_order": {"agree": 1, "disagree": 0}}, "PBE0-D3(BJ) against ωB97M-V": {"on_each_member's_sign": {"agree": 2, "disagree": 0}, "on_each_pair's_order": {"agree": 1, "disagree": 0}, "mean_difference": 8.7, "mean_absolute_difference_as_percent_of_the_mean_size": 15.1, "mean_absolute_difference_in_changes_between_members_as_percent_of_their_mean_size": 33.9}, "r²SCAN-D4 against ωB97M-V": {"on_each_member's_sign": {"agree": 2, "disagree": 0}, "on_each_pair's_order": {"agree": 1, "disagree": 0}, "mean_difference": 4.2, "mean_absolute_difference_as_percent_of_the_mean_size": 8.3, "mean_absolute_difference_in_changes_between_members_as_percent_of_their_mean_size": 50.8}, "LC-ωPBE-D3(BJ) against ωB97M-V": {"on_each_member's_sign": {"agree": 2, "disagree": 0}, "on_each_pair's_order": {"agree": 1, "disagree": 0}, "mean_difference": 6.55, "mean_absolute_difference_as_percent_of_the_mean_size": 11.3, "mean_absolute_difference_in_changes_between_members_as_percent_of_their_mean_size": 36.5}, "CCSD(T) against ωB97M-V": {"on_each_member's_sign": {"agree": 2, "disagree": 0}, "on_each_pair's_order": {"agree": 1, "disagree": 0}, "mean_difference": 0.8, "mean_absolute_difference_as_percent_of_the_mean_size": 8.5, "mean_absolute_difference_in_changes_between_members_as_percent_of_their_mean_size": 51.9}, "ωB97M-V in C-PCM against ωB97M-V": {"on_each_member's_sign": {"agree": 2, "disagree": 0}, "on_each_pair's_order": {"agree": 1, "disagree": 0}, "mean_difference": 4.9, "mean_absolute_difference_as_percent_of_the_mean_size": 8.5, "mean_absolute_difference_in_changes_between_members_as_percent_of_their_mean_size": 7.4}}}, {"quantity": "the path's highest free energy above the separate reactants at 25 °C, in kJ/mol", "methods_and_checks": ["Each cluster is a free molecule, whose name gives the bond that breaks after a dash, or as atoms 1 and 2 of its SMILES, and one step's rate isn't a film's etch rate. The functionals' values are def2-TZVPD single points by PySCF 2.15.1, in SMD water unless another continuum is named, on B3LYP-D4's structures, which a learned potential proposed, and with B3LYP-D4's vibrations. Any CCSD(T) is Psi4 1.11's DLPNO, with MP2's correction to the basis limit and ωB97M-V's solvation. The separate reactants are the cluster alone, and the etchant with its waters, each at 1 mol/L but for water, which is pure. Every method's barrier is along the path whose top is the lowest found by ωB97M-V, though it may start from a minimum beside that path, and every method's highest free energy is on that same path, which needn't be the lowest by the other methods. These calculations missed their check against measurements. ωB97M-V's barriers are 13 kJ/mol (17%) off on average for molecules in water, and order 49 of 53 clearly different pairs rightly, but its differences are about as far off as the measured ones are large. Against films' etch rates it's 27 kJ/mol (30%) off for Si, Ge and their compounds, and 44 (54%) too low for metals' oxides. It orders only 24 of 35 clear pairs of films rightly, and wrongly makes nitride faster than silica in dilute HF, and Ge slower than Si in H₂O₂.", "The continuum alone hydrates a small ion too weakly, so with few waters the separate reactants lie too high, by tens of kJ/mol where there are none, and the levels above them are too low. The barrier can still be much higher, with so little water to carry a proton or hydrate the group that leaves."], "members": [{"member": "Si(NH₂)₃–NH₂", "ωB97M-V": 67.2, "PBE0-D3(BJ)": 72.7, "r²SCAN-D4": 66.6, "LC-ωPBE-D3(BJ)": 70.3, "CCSD(T)": 72.9, "ωB97M-V in C-PCM": 72.8}, {"member": "Si(OH)₃–NH₂", "ωB97M-V": 45.2, "PBE0-D3(BJ)": 56.2, "r²SCAN-D4": 47.5, "LC-ωPBE-D3(BJ)": 58.3, "CCSD(T)": 41.0, "ωB97M-V in C-PCM": 50.3}], "agreement": {"margin": 4.0, "all methods": {"on_each_member's_sign": {"agree": 2, "disagree": 0}, "on_each_pair's_order": {"agree": 1, "disagree": 0}}, "PBE0-D3(BJ) against ωB97M-V": {"on_each_member's_sign": {"agree": 2, "disagree": 0}, "on_each_pair's_order": {"agree": 1, "disagree": 0}, "mean_difference": 8.25, "mean_absolute_difference_as_percent_of_the_mean_size": 14.7, "mean_absolute_difference_in_changes_between_members_as_percent_of_their_mean_size": 25.0}, "r²SCAN-D4 against ωB97M-V": {"on_each_member's_sign": {"agree": 2, "disagree": 0}, "on_each_pair's_order": {"agree": 1, "disagree": 0}, "mean_difference": 0.85, "mean_absolute_difference_as_percent_of_the_mean_size": 2.6, "mean_absolute_difference_in_changes_between_members_as_percent_of_their_mean_size": 13.2}, "LC-ωPBE-D3(BJ) against ωB97M-V": {"on_each_member's_sign": {"agree": 2, "disagree": 0}, "on_each_pair's_order": {"agree": 1, "disagree": 0}, "mean_difference": 8.1, "mean_absolute_difference_as_percent_of_the_mean_size": 14.4, "mean_absolute_difference_in_changes_between_members_as_percent_of_their_mean_size": 45.5}, "CCSD(T) against ωB97M-V": {"on_each_member's_sign": {"agree": 2, "disagree": 0}, "on_each_pair's_order": {"agree": 1, "disagree": 0}, "mean_difference": 0.75, "mean_absolute_difference_as_percent_of_the_mean_size": 8.8, "mean_absolute_difference_in_changes_between_members_as_percent_of_their_mean_size": 45.0}, "ωB97M-V in C-PCM against ωB97M-V": {"on_each_member's_sign": {"agree": 2, "disagree": 0}, "on_each_pair's_order": {"agree": 1, "disagree": 0}, "mean_difference": 5.35, "mean_absolute_difference_as_percent_of_the_mean_size": 9.5, "mean_absolute_difference_in_changes_between_members_as_percent_of_their_mean_size": 2.3}}}]}